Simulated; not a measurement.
{"formula": "Ba2GaAsTe5", "space_group": "Pnma", "property": "orbital make-up of the electronic states", "method": {"name": "r²SCAN+rVV10, with Löwdin's projections of the states", "program": "our DFT code", "known_error": "In our tests on 61 crystals, our DFT code and VASP agreed within 0.05 eV on a centre and 1 point on a share nine times in ten, but another choice of orbitals often changes a share by 10 to 60% of itself, and typically moves a centre by 0.1 eV, or by 0.3 for an early metal's d and 0.7 for a metal's p."}, "notes": ["Our DFT code projects the states on free atoms' orbitals, made orthogonal by Löwdin's method, and our own script averages over energy, so counts and shares are approximate.", "A shell's centre is the mean energy of the middle 80% of its filled states, over all its element's atoms, and its marks are the means around their 10% and 90% points. Its count includes its share of the bonds, so a formally empty shell has one too.", "Energies are from the valence-band top, and states are counted down to −17 eV. A shell may have gaps between its marks, so its centre is a mean and needn't be a level. Weight in a distant band can pull a mark far out, and the centre too.", "The shares of the highest filled and the lowest empty state are means over any states that are degenerate with them. Those within 0.3 eV can differ, since a flatter band nearby can outweigh that state.", "The rest of the states lies in shells that aren't named, such as most elements' outer s, or in no orbital, as between the atoms. Most metals' empty p shells aren't projected on, so their neighbours' counts and shares take in part of that weight.", "The empty d shell of Ba is projected on for the shares, and not for the counts.", "The d shell of Ba is wide enough to take in part of the neighbours' states, so its weight in the filled states can be too high.", "These states are calculated without spin–orbit coupling, which would split Ba 5p and Te 5p.", "The remaining notes are on the crystal's structure and ground state.", "The gap in r²SCAN+rVV10 is typically 20 to 30% too narrow, by our tests.", "With spin–orbit coupling a gap in r²SCAN+rVV10 is usually too narrow, so it needn't be nearer the real one than the gap without."], "caution": "The crystal's structure or ground state is in some doubt; see the notes after the results.", "values": {"filled_shells": {"Ba 5p": {"electrons_per_atom": 6.0, "centre_eV": -12.82, "lower_mark_eV": -13.0, "upper_mark_eV": -12.3}, "Ga 4s": {"electrons_per_atom": 1.1, "centre_eV": -6.67, "lower_mark_eV": -11.2, "upper_mark_eV": -4.2}, "Ga 4p": {"electrons_per_atom": 2.0, "centre_eV": -4.47, "lower_mark_eV": null, "upper_mark_eV": -1.3}, "As 4s": {"electrons_per_atom": 1.9, "centre_eV": -10.21, "lower_mark_eV": -12.8, "upper_mark_eV": -3.9}, "As 4p": {"electrons_per_atom": 3.0, "centre_eV": -3.2, "lower_mark_eV": -8.4, "upper_mark_eV": -0.7}, "Te 5s": {"electrons_per_atom": 1.8, "centre_eV": -10.08, "lower_mark_eV": -11.9, "upper_mark_eV": -6.6}, "Te 5p": {"electrons_per_atom": 4.7, "centre_eV": -1.55, "lower_mark_eV": -4.2, "upper_mark_eV": -0.3}}, "shares_within_0.3_eV_of_the_valence_band_top_percent": {"Te 5p": 81, "As 4p": 8, "Ba 5d": 4, "As 4s": 2, "Ga 4p": 1, "Te 5s": 1, "the rest": 2}, "shares_within_0.3_eV_of_the_conduction_band_bottom_percent": {"Te 5p": 36, "As 4p": 22, "Ga 4s": 19, "Ba 5d": 8, "Ga 4p": 5, "As 4s": 3, "Te 5s": 2, "the rest": 4}, "shares_of_the_highest_filled_state_percent": {"Te 5p": 80, "As 4p": 11, "Ba 5d": 3, "As 4s": 3, "Te 5s": 1, "the rest": 2}, "shares_of_the_lowest_empty_state_percent": {"Te 5p": 34, "As 4p": 24, "Ga 4s": 22, "Ba 5d": 8, "Ga 4p": 2, "Te 5s": 2, "As 4s": 2, "the rest": 4}}, "structure": {"cell": {"a": 13.58, "b": 9.47, "c": 9.775}, "sites": [["Ba", "8d", 0.1745, 0.0069, 0.1296], ["Ga", "4c", 0.4017, 0.25, 0.3394], ["As", "4c", 0.4629, 0.25, 0.992], ["Te", "4c", 0.0121, 0.25, 0.9453], ["Te", "4c", 0.2161, 0.25, 0.4017], ["Te", "4c", 0.2834, 0.25, 0.8928], ["Te", "8d", 0.0563, 0.5377, 0.6721]], "relaxed_in": "r²SCAN+rVV10", "starting_structure": "a guess, made by putting other elements into another crystal's structure, and relaxing or resizing it with learned potentials"}, "ground_state": {"method": "r²SCAN+rVV10", "program": "our DFT code", "energy_above_hull_meV_per_atom": 0, "magnetic_order": "none"}, "notes_on_the_results": {"notes": ["Part of Ga 4p lies far down, among the s bands, which pull its lower mark down to −11.0 eV, so that isn't given as a value.", "The highest energy at which Ba 5p holds most of the states is −12.60 eV, with no empty range between that and the next filled states.", "The remaining notes are on the crystal's structure and ground state.", "The ground state's band edges weren't searched for again with spin–orbit coupling, so its gap with that may be too wide."]}, "run_times": {"this_property": ["Our DFT code, r²SCAN+rVV10 single point with density of states, 2 runs (36 atoms, 3×3×3 k-mesh, 144-point k-mesh for the density of states): 2.6 to 6.2 min each on 16 vCPUs.", "Of these, the runs added for the analysis of the shells (methods run: r²SCAN+rVV10) used 42 vCPU-minutes.", "Of these, the runs added for the analysis of the band edges (methods run: r²SCAN+rVV10) used 99 vCPU-minutes.", "A calculation may also rest on runs that weren't added for it."]}}